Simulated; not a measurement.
{"title": "B dissolved in Ta₂N, between its sites and at its vacancies", "series": ["B in conducting nitrides, at vacancies", "B in conducting nitrides, between the sites", "Light impurities in Ta₂N, at N vacancies", "Light impurities in Ta₂N, at Ta vacancies", "Light impurities in Ta₂N, between the sites"], "method": "Plane-wave PAW DFT in VASP 6.6.1, in a neutral periodic cell of the ideal crystal, of fixed size, with no spin–orbit coupling. The supercells have no spin, though PBEsol tested the guest's main structures for a moment. The learned potentials PET-OMat-S 1.0 and PET-MAD-S 1.6 proposed structures and shaped the optimiser's steps, and give none of the values. r²SCAN relaxed them with quicker settings: a coarse 2×2×2 k-mesh, a smearing of 0.2 eV, a cutoff of 400 eV, and softer PAW datasets, some with fewer semicore shells. Those also gave the guest's force constants, by central differences with the host held still. Its final energies are single points at 500 eV, with the recommended or harder datasets, on a 5×5×5 mesh in the coarse mesh's density (Harris's energy), extrapolated from a smearing of 0.1 eV to none. For those each structure was given any symmetry that it had within 0.1 Å, and stretched to those datasets' lattice, which was relaxed at 800 eV. r²SCAN+rVV10, PBEsol and RPBE gave single points at those structures on the coarse mesh, stretched to each one's own lattice (for r²SCAN+rVV10 only to first order, by the pressure), and take r²SCAN's correction for the mesh and its force constants. Each relaxed its own gases and elements.", "search": "Each potential relaxed the guest from starts all over the crystal and within 2.8 Å of each vacancy, and shook the lowest forms. Forms with a neighbour of another element in the vacancy, and the guest at that neighbour's site, were also sought. r²SCAN screened the unlike low ones by single points, and relaxed the likeliest. A lower form can be missed, and the guest meets no other defect or guest. Twenty random cases were searched again, harder and from another seed but with the same potentials. They gave no lower interstitial, and one trap that was 0.04 eV lower. ", "definitions": "A solution energy is that of putting one guest atom in the crystal, in the lowest form found, and is positive where that costs energy. It's static unless it has the zero-point energies, of the guest and the gas alone. At a vacancy the guest may take the empty site or lie beside it, and the removed atom joins its own pure element (N₂ gas; body-centred cubic Ta), so those energies are lower in a crystal that is poor in that element, and the sites are not for one equilibrium. A binding energy is that gained when an interstitial guest meets a vacancy that is already there. A solubility is the guests per host atom in equilibrium with 1 bar of each named gas, for an ideal gas and guests that don't meet. Above about −2 it only says how far the guest's activity must fall for the solution to be dilute, and any compound that the guest forms with the host would cap it. Values at a temperature count the guest's own harmonic vibrations and its equivalent places, but not the host's vibrations, expansion, melting or changes of phase, which can be worth a decade or two. A relaxation volume is the defect's swelling of the crystal at a fixed shape: the rise in the cell's pressure times its volume, over the bulk modulus for an even scaling of the perfect crystal. A free crystal's can differ much where the crystal is anisotropic or its atoms shift under pressure, and a small one even in sign. The strain energy is roughly what the even swelling would release, and hasn't been taken off.", "known_errors": "We found no sound measurement for this sort of guest and host, so these values are unchecked. In tests, a still finer mesh moved solution and binding energies by up to 0.07 eV (6%) in eight cases, harder datasets at 600 eV by up to 0.04 eV (1%) in six, and a self-consistent density moved five solution energies by up to 0.03 eV (1%). Seventeen metals' vacancies were within 3% of a second program's. The fine mesh's own correction can be 0.6 eV (20 to 60%), so the other methods, which borrow it, aren't wholly independent. The cell's size wasn't tested. Relaxation volumes come from the coarse mesh, and were up to 12% off for five interstitials, and probably about 20% for copper's vacancy, though one doubtful test gave 50%.", "doubts": ["Some of these results are doubtful; see the notes after them."], "host": {"name": "Ta₂N", "structure": "ε-Fe₂N type, a hexagonal metal with half its octahedral holes filled", "space_group": "P-31m (162)", "r²SCAN lattice constants, Å": [5.297, 5.297, 4.936], "r²SCAN bulk modulus, under a uniform stretch with no relaxation, GPa": 302, "supercell": "108 sites, about 12 Å or more from their images", "formation energy, eV per atom": {"r²SCAN": -1.01, "r²SCAN+rVV10": -1.06, "PBEsol": -1.05, "RPBE": -0.78}, "r²SCAN mean Bader charges, e": {"Ta": 0.9, "N": -1.81}}, "forms": {"as an interstitial": {"solution energy, eV": {"from α-rhombohedral B": {"static": {"r²SCAN": 0.11, "r²SCAN+rVV10": 0.1, "PBEsol": 0.2, "RPBE": 0.17}}, "from B₂H₆, leaving H₂": {"static": {"r²SCAN": 0.23, "r²SCAN+rVV10": 0.14, "PBEsol": 0.25, "RPBE": 0.31}, "with zero-point energies": {"r²SCAN": -0.07, "r²SCAN+rVV10": -0.17, "PBEsol": -0.04, "RPBE": 0.02}}}, "agreement": "r²SCAN, r²SCAN+rVV10, PBEsol and RPBE put the static solution energy from α-rhombohedral B from 0.10 to 0.20 eV, a spread of 91% of r²SCAN's value.", "log₁₀ of the solubility in this form": {"under B₂H₆ and H₂": {"100 °C": {"r²SCAN": 4.4, "r²SCAN+rVV10": 5.6, "PBEsol": 4.0, "RPBE": 3.1}, "400 °C": {"r²SCAN": 4.7, "r²SCAN+rVV10": 5.4, "PBEsol": 4.5, "RPBE": 4.0}, "800 °C": {"r²SCAN": 5.0, "r²SCAN+rVV10": 5.5, "PBEsol": 4.9, "RPBE": 4.6}}}, "r²SCAN's lowest form": {"form": "The guest is on a site of N, 0.02 Å from its centre. An atom of N (4.0 Å from the guest) lies off the sites, or shares one.", "guest's nearest atoms' distances, Å": {"Ta": [2.18, 2.18, 2.2, 2.2, 2.2, 2.2]}, "guest's Bader charge, e": -1.76, "guest's Bader volume, Å³": 11.0, "quanta of the guest's vibrations, meV": [90, 90, 94], "relaxation volume, Å³": 6.2, "strain energy of the fixed cell, eV": 0.03, "atoms around the guest (x y z from it, Å)": "Ta 1.78 0.05 -1.25; Ta -1.81 0.03 1.22; Ta 0.85 -1.56 1.29; Ta 0.92 1.51 1.30; Ta -0.92 1.51 -1.30; Ta -0.86 -1.58 -1.27; N 2.65 1.55 0.02; N -0.01 -3.08 0.02; N -2.68 1.54 -0.10"}, "other low forms": [{"static energy over that form, eV": {"r²SCAN": 0.07, "r²SCAN+rVV10": 0.07, "PBEsol": 0.05, "RPBE": 0.07}, "in r²SCAN": {"form": "The guest is on a site of N, 0.13 Å from its centre. An atom of N (2.6 Å from the guest) lies off the sites, or shares one.", "guest's nearest atoms' distances, Å": {"Ta": [2.16, 2.16, 2.16, 2.22, 2.22, 2.22], "N": [2.62]}, "guest's Bader charge, e": -1.65, "guest's Bader volume, Å³": 10.5, "quanta of the guest's vibrations, meV": [90, 90, 95], "relaxation volume, Å³": 6.0, "strain energy of the fixed cell, eV": 0.02, "atoms around the guest (x y z from it, Å)": "Ta 1.80 -0.07 -1.19; Ta -0.96 -1.53 -1.19; Ta -0.84 1.59 -1.19; Ta 0.84 1.55 1.35; Ta 0.92 -1.50 1.35; Ta -1.76 -0.05 1.35; N 0.00 0.00 2.62; N 2.66 -1.55 0.12; N 0.01 3.08 0.12; N -2.67 -1.53 0.12"}}, {"static energy over that form, eV": {"r²SCAN": 0.08, "r²SCAN+rVV10": 0.07, "PBEsol": 0.06, "RPBE": 0.08}, "in r²SCAN": {"form": "The guest lies 2.09 Å from the nearest site, which is one of Ta. Site with no atom of its own within 0.7 Å: N (2.4 Å from the guest). An atom of N (4.7 Å from the guest) lies off the sites, or shares one.", "guest's nearest atoms' distances, Å": {"Ta": [2.16, 2.16, 2.16, 2.22, 2.22, 2.22], "N": [2.68]}, "guest's Bader charge, e": -1.65, "guest's Bader volume, Å³": 10.5, "quanta of the guest's vibrations, meV": [90, 90, 93], "relaxation volume, Å³": 5.8, "strain energy of the fixed cell, eV": 0.02, "atoms around the guest (x y z from it, Å)": "Ta 1.80 0.04 1.20; Ta -0.87 -1.58 1.20; Ta -0.93 1.54 1.20; Ta 0.91 1.51 -1.36; Ta 0.86 -1.54 -1.36; Ta -1.76 0.03 -1.36; N 0.00 0.00 -2.68; N 2.64 1.53 -0.10; N 0.01 -3.05 -0.10; N -2.64 1.52 -0.10"}}]}, "at the N vacancy": {"site": "N has 2 kinds of site, and its lowest vacancy found is on the Wyckoff site 2d with or without the guest.", "lone vacancy's formation energy, eV": {"r²SCAN": 3.34, "r²SCAN+rVV10": 3.51, "PBEsol": 3.45, "RPBE": 2.59}, "solution energy, with the making of the vacancy, eV": {"from α-rhombohedral B": {"static": {"r²SCAN": 1.25, "r²SCAN+rVV10": 1.42, "PBEsol": 1.56, "RPBE": 0.71}}, "from B₂H₆, leaving H₂": {"static": {"r²SCAN": 1.38, "r²SCAN+rVV10": 1.45, "PBEsol": 1.62, "RPBE": 0.84}, "with zero-point energies": {"r²SCAN": 1.07, "r²SCAN+rVV10": 1.15, "PBEsol": 1.32, "RPBE": 0.55}}}, "binding energy, eV": {"static": {"r²SCAN": 2.19, "r²SCAN+rVV10": 2.2, "PBEsol": 2.09, "RPBE": 2.05}, "with zero-point energies": {"r²SCAN": 2.19, "r²SCAN+rVV10": 2.2, "PBEsol": 2.09, "RPBE": 2.05}}, "agreement": "r²SCAN, r²SCAN+rVV10, PBEsol and RPBE put the static binding energy from 2.05 to 2.20 eV, a spread of 7% of r²SCAN's value.", "log₁₀ of the vacancies per host atom that would trap half of the guests": {"100 °C": {"r²SCAN": -29.5, "r²SCAN+rVV10": -29.6, "PBEsol": -28.1, "RPBE": -27.6}, "400 °C": {"r²SCAN": -16.2, "r²SCAN+rVV10": -16.3, "PBEsol": -15.4, "RPBE": -15.2}, "800 °C": {"r²SCAN": -10.1, "r²SCAN+rVV10": -10.1, "PBEsol": -9.6, "RPBE": -9.4}}, "in r²SCAN": {"form": "The guest is on a site of N, 0.0 Å from its centre.", "guest's nearest atoms' distances, Å": {"Ta": [2.19, 2.19, 2.19, 2.19, 2.19, 2.19]}, "guest's Bader charge, e": -1.75, "guest's Bader volume, Å³": 11.0, "quanta of the guest's vibrations, meV": [90, 91, 91], "relaxation volume, Å³": 3.2, "strain energy of the fixed cell, eV": 0.01, "atoms around the guest (x y z from it, Å)": "Ta -1.78 -0.05 1.27; Ta -0.93 -1.52 -1.27; Ta -0.85 1.57 -1.27; Ta 0.85 1.57 1.27; Ta 0.93 -1.52 1.27; Ta 1.78 -0.05 -1.27; N 0.00 3.08 0.00; N -2.67 -1.54 0.00; N 2.67 -1.54 0.00"}}, "at the Ta vacancy": {"lone vacancy's formation energy, eV": {"r²SCAN": 2.47, "r²SCAN+rVV10": 2.65, "PBEsol": 2.73, "RPBE": 2.2}, "solution energy, with the making of the vacancy, eV": {"from α-rhombohedral B": {"static": {"r²SCAN": 2.57, "r²SCAN+rVV10": 2.73, "PBEsol": 2.88, "RPBE": 2.35}}, "from B₂H₆, leaving H₂": {"static": {"r²SCAN": 2.69, "r²SCAN+rVV10": 2.77, "PBEsol": 2.93, "RPBE": 2.49}, "with zero-point energies": {"r²SCAN": 2.37, "r²SCAN+rVV10": 2.44, "PBEsol": 2.61, "RPBE": 2.18}}}, "binding energy, eV": {"static": {"r²SCAN": 0.0, "r²SCAN+rVV10": 0.03, "PBEsol": 0.05, "RPBE": 0.02}, "with zero-point energies": {"r²SCAN": 0.02, "r²SCAN+rVV10": 0.05, "PBEsol": 0.07, "RPBE": 0.04}}, "agreement": "r²SCAN, r²SCAN+rVV10, PBEsol and RPBE put the static binding energy from 0.00 to 0.05 eV.", "note": "The guest is hardly bound, or repelled, at the places tried near that vacancy, and one further off may bind it more.", "in r²SCAN": {"form": "The guest lies 1.89 Å from the nearest site, which is one of Ta. Site with no atom of its own within 0.7 Å: Ta (1.9 Å from the guest).", "guest's nearest atoms' distances, Å": {"Ta": [2.16, 2.17, 2.18, 2.2, 2.4], "N": [2.52, 2.7]}, "guest's Bader charge, e": -1.22, "guest's Bader volume, Å³": 12.0, "quanta of the guest's vibrations, meV": [48, 89, 96], "relaxation volume, Å³": 0.9, "strain energy of the fixed cell, eV": 0.0, "atoms around the guest (x y z from it, Å)": "Ta 1.62 -0.23 1.40; Ta 0.76 -1.66 -1.17; Ta -0.98 1.39 1.36; Ta -1.86 -0.22 -1.15; Ta -1.03 -1.68 1.38; N -0.18 -0.22 -2.50; N -0.14 -0.18 2.69; N -0.15 2.93 0.16; N 2.51 -1.70 0.11; N -2.77 -1.71 0.13"}}}, "notes_on_the_results": {"doubts": ["This crystal has empty places, and in the lowest interstitial at least one of its atoms has left its own site, which may take a high barrier. The values assume that such an atom stays near, though it may go off altogether and leave the guest with a vacancy. By the quicker settings, the guest in the undisturbed crystal lies about 0.2 eV higher, and would have a higher solution energy, a stronger binding to vacancies and perhaps a lower barrier, by up to that much."]}, "run_times": ["a perfect crystal, relaxed in r²SCAN in VASP, 4 runs (1 to 12 atoms): 60 to 1,404 s each on 32 vCPUs (AMD EPYC, Intel Xeon).", "a perfect crystal, relaxed in PBEsol in VASP, 3 runs (1 to 12 atoms): 65 to 1,198 s each on 32 vCPUs (Intel Xeon).", "a perfect crystal, relaxed in RPBE in VASP, 3 runs (1 to 12 atoms): 53 to 1,016 s each on 32 vCPUs (AMD EPYC, Intel Xeon).", "a perfect crystal, relaxed in r²SCAN+rVV10 in VASP, 3 runs (1 to 12 atoms): 73 to 1,318 s each on 32 vCPUs (AMD EPYC, Intel Xeon).", "a reference gas, relaxed in r²SCAN in VASP, with its vibrations, 3 runs (2 to 8 atoms): 197 to 926 s each on 16 vCPUs (AMD EPYC).", "a reference gas, relaxed in PBEsol in VASP, with its vibrations, 3 runs (2 to 8 atoms): 131 to 347 s each on 16 vCPUs (AMD EPYC).", "a reference gas, relaxed in RPBE in VASP, with its vibrations, 3 runs (2 to 8 atoms): 90 to 338 s each on 16 vCPUs (AMD EPYC).", "a reference gas, relaxed in r²SCAN+rVV10 in VASP, with its vibrations, 3 runs (2 to 8 atoms): 550 to 2,376 s each on 16 vCPUs (AMD EPYC).", "single points in r²SCAN and r²SCAN+rVV10 in VASP, with Bader charges by critic2, and r²SCAN's levels on the fine mesh, 11 runs (107 to 109 atoms): 2,058 to 10,221 s each on 32 vCPUs (AMD EPYC, Intel Xeon).", "a PBEsol single point in VASP, on the coarse mesh, 11 runs (107 to 109 atoms): 592 to 1,016 s each on 16 vCPUs (AMD EPYC, Intel Xeon).", "a RPBE single point in VASP, on the coarse mesh, 11 runs (107 to 109 atoms): 649 to 1,140 s each on 16 vCPUs (AMD EPYC, Intel Xeon).", "a search for forms and paths with the learned potential PET-OMat-S 1.0, which only proposes structures (109 atoms): 2,212 s on 8 vCPUs (AMD EPYC).", "a search for forms and paths with the learned potential PET-MAD-S 1.6, which only proposes structures (109 atoms): 3,061 s on 8 vCPUs (AMD EPYC).", "the choice of the next runs, with any further paths from the learned potential PET-OMat-S 1.0, 12 runs: 2 to 182 s each on 4 vCPUs (AMD EPYC, Intel Xeon).", "a r²SCAN single point in VASP, to screen a proposed structure, 81 runs (107 to 109 atoms): 410 to 1,049 s each on 16 vCPUs (AMD EPYC, Intel Xeon).", "a r²SCAN relaxation in VASP, with the guest's force constants, 7 runs (108 to 109 atoms): 1,170 to 2,094 s each on 32 vCPUs (AMD EPYC, Intel Xeon).", "a r²SCAN search for a saddle in VASP, with the guest's force constants and a descent to its ends, 6 runs (109 atoms): 1,066 to 10,565 s each on 32 vCPUs (AMD EPYC, Intel Xeon).", "PBEsol single points in VASP, with and without spin, 4 runs (108 to 109 atoms): 1,572 to 2,147 s each on 16 vCPUs (AMD EPYC, Intel Xeon).", "a search for single sites' forms with the learned potential PET-MAD-S 1.6, which only proposes structures, 2 runs (107 atoms): 471 to 826 s each on 4 vCPUs (AMD EPYC).", "a search for single sites' forms with the learned potential PET-OMat-S 1.0, which only proposes structures, 2 runs (107 atoms): 535 to 599 s each on 4 vCPUs (AMD EPYC).", "a r²SCAN relaxation in VASP, 3 runs (107 atoms): 911 to 1,041 s each on 32 vCPUs (AMD EPYC).", "a search for the guest's forms at a vacancy with the learned potential PET-OMat-S 1.0, which only proposes structures, 4 runs (108 atoms): 120 to 217 s each on 8 vCPUs (Intel Xeon).", "a search for the guest's forms at a vacancy with the learned potential PET-MAD-S 1.6, which only proposes structures, 2 runs (108 atoms): 144 to 197 s each on 8 vCPUs (AMD EPYC, Intel Xeon)."]}